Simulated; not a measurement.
{"material": "Pm-3m TmAu(111) on I4₁/amd LuPO₄(110)", "family": "metals on semiconductors and insulators", "design": {"substrate": "LuPO4", "film": "TmAu", "fit": 1}, "method": "One abrupt interface between two stoichiometric slabs in vacuum, at 0 K, with the film strained to the substrate. Indices are on the axes of each space group's standard setting. Each crystal was relaxed beforehand in r²SCAN+rVV10 in VASP. The learned potential PET-MAD ranked its faces and endings, and with D3 chose the arrangement, and but for magnetic metals and some other magnets set the film's thinning and inner displacements and each slab's far face, which DFT holds as they are. r²SCAN+rVV10 in our DFT code (PAW, 480 eV, dipole correction) relaxed up to 6 Å on each side of the interface, and the same atoms of each slab alone, for up to three pairs of endings. The values are those of the pair with the highest work of separation less the cost of its two cuts, which is the potential's less what the bare slabs gain in DFT. Band edges are those of the unstrained bulk crystals in HSE06, plus any spin–orbit shift from r²SCAN in VASP, lined up by the atoms' potentials in each slab's middle, and followed to the interface along any field there.", "check_against_measurements": {"summary": "The barriers were compared with published measurements on 249 pairs, whatever face was measured and with a pair's two barriers related by its measured gap, and were 0.45 eV off for electrons and 0.53 for holes (root mean square), with the largest misses on wide gaps. Their differences between two substrates under one metal beat predicting none, though for electrons only narrowly without the gaps of over 5 eV, but those between two metals on one substrate didn't: they were 0.44 eV off against 0.38, though 70% of those measured at 0.2 eV or more had the right sign. The works were compared with those of 62 pairs, mostly from liquid drops on ceramics or glass and then raised by 28% (the median by which the solid metals' calculated surface energies exceed their liquids' measured surface tensions), and were 0.76 J/m² too high on average, most of all on nitrides, SiC and diamond, and their differences were worse than predicting none (1.04 against 0.54 J/m²). The dipole is unchecked. Where two metals' barriers were calculated to differ by 0.65 eV or more, the measured difference was typically a third of that, so a ranking of metals is the calculation's, and may not hold in real contacts. The 25 electron barriers that were calculated at 0.6 eV or less, with 1.5 eV or more for holes, were 0.5 eV too low on average. About a fifth of the library was added after this comparison: most of its magnets, ordered alloys and semimetals, every crystal of over 24 atoms, and those with Pr, Nd or a noble gas. Eleven electron barriers with those metals, seven of them Cr's, were then 0.77 eV off, or 0.43 without Cr on BN, which was 2.2 eV too low. Three more were stopped unfinished.", "properties": {"electron barrier": {"bar": "missed, with an error in a change of substrate of 0.63 eV, against a bar of 0.40 and 1.31 for predicting no change", "least_change_taken_as_resolved": "0.65 eV"}, "hole barrier": {"bar": "missed, with an error in a change of substrate of 0.80 eV, against a bar of 0.40 and 1.71 for predicting no change", "least_change_taken_as_resolved": "0.8 eV"}}, "failed": {"a barrier's change between two metals on one substrate": "an error of 0.44 eV, against a bar of 0.40 and 0.38 for predicting no change", "work of separation": "an error in a change of 1.04 J/m², against a bar of 0.45 and 0.54 for predicting no change"}}, "known_limit": "Against measurements of liquid metals on crystals with a gap, this method's works of separation did worse than predicting no change. They are those of ideal, clean faces, and can be many times the measured ones, above all on diamond, SiC and nitrides. Where our DFT code holds a lanthanide's 4f shell in the core, it uses pslibrary's PAW files with an added f projector. That projector was set by agreement with VASP, so a repeat in VASP isn't wholly independent.", "warnings": ["The 4f electrons of Tm and Lu are held in the core, as for a trivalent atom, by pslibrary's PAW files with an added f projector that was set by agreement with VASP.", "Nothing tests how far the two crystals would react in time, or whether this interface could be grown. Other faces, endings or oxygen contents can give very different values."], "caution": "Some of these results are doubtful; see the notes after them.", "substrate": {"formula": "LuPO4", "space_group": "I4_1/amd", "lattice_lengths_A": [6.708, 6.708, 5.913], "face": "(110)", "cells_in_the_ending": 1, "outer_planes_before_relaxing": "O₂, LuP at 0.8 Å, O₂ at 1.7 Å, O₂ at 2.4 Å", "on_the_relaxed_bare_face": "each element's outermost atom lies at a depth of 0.0 Å for O, 0.8 Å for P and 1.0 Å for Lu", "hse06_gap_eV": 8.29, "r2scan_rvv10_gap_without_spin_orbit_coupling_eV": 7.06, "spin_orbit_coupling_included": true, "bare_ionisation_energy_eV": 9.15, "bare_electron_affinity_eV": 0.86}, "film": {"formula": "TmAu", "space_group": "Pm-3m", "lattice_lengths_A": [3.51, 3.51, 3.51], "face": "(111)", "cells_in_the_ending": 1, "outer_planes_before_relaxing": "Au, Tm at 1.0 Å, Au at 2.0 Å", "on_the_relaxed_bare_face": "each element's outermost atom lies at a depth of 0.0 Å for Au and 0.6 Å for Tm", "note": "The lattice lengths are the unstrained crystal's, and the bare levels the strained film's.", "bare_work_function_eV": 3.7}, "fit": "4 cells of TmAu(111) on 3 of LuPO₄(110), with [1-10] along [1-10], in 84.1 Å² and 192 atoms; the film is strained by +3.2% and −4.4% in the plane and +0.9% along its normal", "values": {"electron_barrier_eV": 2.7, "hole_barrier_eV": 5.59, "work_of_separation_J_per_m2": 1.19, "shortest_distance_across_A": 2.17, "interface_dipole_eV": 0.14}, "standard_errors": {}, "definitions": {"electron_barrier_eV": "The substrate's conduction edge less the Fermi level.", "hole_barrier_eV": "The Fermi level less the substrate's valence edge.", "work_of_separation_J_per_m2": "The energy to part the interface into two relaxed slabs, with the film still strained.", "shortest_distance_across_A": "The shortest distance between an atom of the substrate and one of the film.", "interface_dipole_eV": "How far joining raises the film's levels against the substrate's, from where a common vacuum level puts them."}, "search": ["the learned potential PET-MAD, with D3's dispersion, relaxed 32 placings of 2 pairs of endings, and has a work of separation of 1.24 J/m² for this one", "LuPO₄ ends, before relaxing and in one cell of its face, in O₂, LuP at 0.8 Å, O₂ at 1.7 Å, O₂ at 2.4 Å", "TmAu ends, before relaxing and in one cell of its face, in Au, Tm at 1.0 Å, Au at 2.0 Å", "the potential has no spin, and was given Y in place of Tm"], "other_endings": ["in the same DFT with TmAu ending in Tm, Au at 1.0 Å, Tm at 2.0 Å, which ranks 0.09 J/m² behind: electron barrier 2.22 eV, hole barrier 6.07 eV, dipole −0.38 eV and work of separation 1.08 J/m², with a bare work function of 2.71 eV for TmAu and Tm–O nearest across (its joined cell's furthest atom, of Tm, moved 0.71 Å)"], "bonding": "shortest distance across 2.17 Å (Tm–O, the film's atom first); contacts within 1.17 times their covalent radii and 0.7 Å of both atoms' shortest: Tm–O 7.1 per nm² at 2.17–2.44 Å, Tm–P 1.2 per nm² at 2.90 Å, Au–Lu 3.6 per nm² at 2.90–3.27 Å", "structure": {"cell_A": [[-8.051, 5.018, 0.0], [-0.666, -10.036, 0.0], [0.0, 0.0, 44.8]], "symbols": "O O Lu P O O O O Lu P O O O O Lu P O O O O Lu P O O O O Lu P O O O O Lu P O O O O Lu P O O O O Lu P O O O O Lu P O O O O Lu P O O O O Lu P O O O O Lu P O O O O Lu P O O O O Lu P O O O O Lu P O O O O Lu P O O O O Lu P O O O O Lu P O O O O Lu P O O O O Lu P O O O O Lu P O O O O Lu P O O O O Lu P O O O O Lu P O O Tm Au Tm Au Tm Au Tm Au Tm Au Tm Au Tm Au Tm Au Tm Au Tm Au Tm Au Tm Au Tm Au Tm Au Tm Au Tm Au Tm Au Tm Au Tm Au Tm Au Tm Au Tm Au Tm Au Tm Au", "substrate_atoms": 144, "positions_from_the_learned_potential_A": [[-6.79, 1.2, 6.52], [-4.38, -1.21, 6.51], [-0.34, -5.02, 7.53], [-4.36, -2.51, 7.31], [-8.09, 2.23, 8.21], [-3.09, -2.23, 8.21], [-1.89, -4.67, 9.02], [-1.25, -0.35, 9.02], [-1.56, -2.51, 9.82], [-3.13, -5.02, 9.86], [-3.33, -3.76, 10.7], [-7.84, 3.75, 10.7], [-2.58, -1.26, 11.4], [-0.55, -3.76, 11.4], [-4.36, -2.51, 12.25], [-8.38, 0.0, 12.25], [-4.02, -0.37, 13.1], [-7.16, 0.37, 13.1], [-0.34, -2.14, 13.78], [-2.79, -2.88, 13.78], [-3.13, -5.02, 14.62], [-1.56, -2.51, 14.62], [-1.77, -1.24, 15.47], [-1.36, -3.77, 15.47], [-6.61, 1.24, 16.15], [-4.57, -1.24, 16.15], [-2.79, -0.0, 17.0], [-4.36, -2.51, 17.0], [-8.05, 2.14, 17.84], [-3.13, -2.14, 17.84], [-1.9, -4.65, 18.52], [-1.23, -0.37, 18.52], [-1.56, -2.51, 19.37], [-3.13, -5.02, 19.37], [-3.33, -3.76, 20.23], [-7.83, 3.76, 20.24], [-2.55, -1.24, 20.99], [-0.6, -3.74, 21.04], [-4.32, -2.51, 21.73], [-0.37, -5.0, 21.87], [-4.01, -0.38, 22.68], [-7.19, 0.4, 22.72], [-0.3, -2.13, 23.47], [-2.79, -2.9, 23.39], [-3.14, -5.03, 24.29], [-1.6, -2.45, 24.25], [-1.83, -1.12, 24.98], [-1.42, -3.67, 25.18], [-1.86, -8.84, 6.52], [-6.84, 3.81, 6.51], [-2.8, -0.0, 7.53], [-6.82, 2.51, 7.31], [-3.17, -7.8, 8.21], [-5.55, 2.78, 8.21], [-4.35, 0.35, 9.02], [-4.37, -5.36, 9.02], [-4.69, -7.53, 9.82], [-5.59, 0.0, 9.86], [-5.79, 1.26, 10.7], [-2.92, -6.28, 10.7], [-5.71, -6.28, 11.4], [-3.01, 1.26, 11.4], [-6.82, 2.51, 12.25], [-2.79, -0.0, 12.25], [-7.15, -5.39, 13.1], [-1.57, 0.37, 13.1], [-3.46, -7.16, 13.78], [-5.25, 2.14, 13.78], [-5.59, -0.0, 14.62], [-4.03, 2.51, 14.62], [-4.9, -6.26, 15.47], [-3.82, 1.24, 15.47], [-1.69, -8.79, 16.15], [-7.03, 3.77, 16.15], [-5.92, -5.02, 17.0], [-6.82, 2.51, 17.0], [-3.12, -7.9, 17.84], [-5.59, 2.88, 17.84], [-4.36, 0.37, 18.52], [-4.35, -5.39, 18.52], [-4.03, 2.51, 19.37], [-5.59, 0.0, 19.37], [-5.81, 1.25, 20.24], [-2.92, -6.27, 20.24], [-5.65, -6.31, 21.03], [-3.03, 1.27, 20.99], [-6.83, 2.5, 21.77], [-2.79, 0.01, 21.83], [-7.14, -5.43, 22.67], [-1.57, 0.4, 22.69], [-3.53, -7.08, 23.42], [-5.32, 2.11, 23.46], [-5.61, -0.03, 24.2], [-4.07, 2.49, 24.27], [-5.02, -6.38, 25.23], [-3.76, 1.17, 24.99], [-4.33, -3.82, 6.52], [-1.92, -6.23, 6.51], [-5.93, -5.02, 7.53], [-1.9, -7.53, 7.31], [-5.63, -2.78, 8.21], [-0.63, -7.25, 8.21], [-7.48, -4.67, 9.02], [-6.84, -0.35, 9.02], [-7.15, -2.51, 9.82], [-0.0, 0.0, 9.86], [-0.87, -8.77, 10.7], [-5.38, -1.26, 10.7], [-8.17, -1.26, 11.4], [-6.13, -3.76, 11.4], [-1.9, -7.53, 12.25], [-5.92, -5.02, 12.25], [-1.56, -5.39, 13.1], [-4.7, -4.65, 13.1], [-5.93, -2.14, 13.78], [-8.38, -2.88, 13.78], [0.0, 0.0, 14.62], [-7.15, -2.51, 14.62], [-7.36, -1.24, 15.47], [-6.94, -3.77, 15.47], [-4.15, -3.77, 16.15], [-2.11, -6.26, 16.15], [-8.38, -0.0, 17.0], [-1.9, -7.53, 17.0], [-5.58, -2.88, 17.84], [-0.67, -7.16, 17.84], [-7.49, -4.65, 18.52], [-6.82, -0.37, 18.52], [-7.15, -2.51, 19.37], [-0.67, -10.04, 19.37], [-0.88, -8.78, 20.24], [-5.37, -1.26, 20.23], [-8.2, -1.23, 21.01], [-6.11, -3.8, 20.97], [-1.93, -7.51, 21.76], [-5.89, -5.04, 21.84], [-1.58, -5.4, 22.75], [-4.7, -4.63, 22.74], [-5.94, -2.04, 23.13], [-8.38, -2.95, 23.24], [-8.67, -4.99, 24.19], [-7.1, -2.53, 23.98], [-7.34, -1.35, 24.93], [-6.75, -3.75, 24.84], [-0.31, -1.7, 38.29], [-1.55, 0.8, 37.23], [-7.46, -4.2, 36.2], [-0.27, -1.64, 35.33], [-1.53, 0.82, 34.09], [-7.45, -4.19, 32.97], [-0.31, -1.72, 31.98], [-1.63, 0.72, 30.97], [-7.58, -4.2, 29.9], [-0.45, -1.77, 29.05], [-2.7, 0.19, 26.66], [-8.56, -4.83, 27.2], [-4.34, 0.81, 38.29], [-5.58, 3.31, 37.23], [-3.43, -6.71, 36.2], [-4.3, 0.87, 35.33], [-5.56, 3.33, 34.09], [-3.43, -6.7, 32.97], [-4.31, 0.9, 32.04], [-6.03, -6.62, 30.59], [-3.12, -6.73, 29.52], [-4.14, 1.13, 29.04], [-6.09, -6.56, 27.34], [-1.91, -7.06, 26.83], [-0.65, -6.71, 38.29], [-1.88, -4.21, 37.23], [-7.13, 0.82, 36.2], [-0.61, -6.66, 35.33], [-1.87, -4.2, 34.09], [-7.12, 0.82, 32.97], [-0.69, -6.63, 32.03], [-1.84, -4.13, 30.52], [-6.92, 0.93, 29.92], [-8.3, -1.37, 29.12], [-1.41, -4.1, 27.4], [-6.26, 0.54, 27.17], [-4.67, -4.2, 38.29], [-5.91, -1.7, 37.23], [-3.1, -1.69, 36.2], [-4.63, -4.15, 35.33], [-5.89, -1.69, 34.09], [-3.1, -1.69, 32.97], [-4.58, -4.26, 31.88], [-5.95, -1.76, 31.08], [-3.33, -1.67, 29.71], [-4.77, -4.32, 28.87], [-6.86, -2.5, 26.89], [-4.02, -2.39, 26.93]], "relaxed_positions_A": [[-6.79, 1.2, 6.52], [-4.38, -1.21, 6.51], [-0.34, -5.02, 7.53], [-4.36, -2.51, 7.31], [-8.09, 2.23, 8.21], [-3.09, -2.23, 8.21], [-1.89, -4.67, 9.02], [-1.25, -0.35, 9.02], [-1.56, -2.51, 9.82], [-3.13, -5.02, 9.86], [-3.33, -3.76, 10.7], [-7.84, 3.75, 10.7], [-2.58, -1.26, 11.4], [-0.55, -3.76, 11.4], [-4.36, -2.51, 12.25], [-8.38, 0.0, 12.25], [-4.02, -0.37, 13.1], [-7.16, 0.37, 13.1], [-0.34, -2.14, 13.78], [-2.79, -2.88, 13.78], [-3.13, -5.02, 14.62], [-1.56, -2.51, 14.62], [-1.77, -1.24, 15.47], [-1.36, -3.77, 15.47], [-6.61, 1.24, 16.15], [-4.57, -1.24, 16.15], [-2.79, 0.0, 17.0], [-4.36, -2.51, 17.0], [-8.05, 2.14, 17.84], [-3.13, -2.14, 17.84], [-1.9, -4.65, 18.52], [-1.23, -0.37, 18.52], [-1.56, -2.51, 19.37], [-3.13, -5.02, 19.37], [-3.33, -3.75, 20.21], [-7.84, 3.75, 20.21], [-2.56, -1.25, 20.9], [-0.59, -3.73, 20.95], [-4.32, -2.51, 21.72], [-0.37, -5.01, 21.79], [-4.01, -0.38, 22.59], [-7.19, 0.39, 22.62], [-0.3, -2.16, 23.39], [-2.79, -2.89, 23.29], [-3.15, -5.04, 24.22], [-1.61, -2.44, 24.17], [-1.8, -1.09, 24.87], [-1.51, -3.66, 25.12], [-1.86, -8.84, 6.52], [-6.84, 3.81, 6.51], [-2.8, -0.0, 7.53], [-6.82, 2.51, 7.31], [-3.17, -7.8, 8.21], [-5.55, 2.78, 8.21], [-4.35, 0.35, 9.02], [-4.37, -5.36, 9.02], [-4.69, -7.53, 9.82], [-5.59, 0.0, 9.86], [-5.79, 1.26, 10.7], [-2.92, -6.28, 10.7], [-5.71, -6.28, 11.4], [-3.01, 1.26, 11.4], [-6.82, 2.51, 12.25], [-2.79, 0.0, 12.25], [-7.15, -5.39, 13.1], [-1.57, 0.37, 13.1], [-3.46, -7.16, 13.78], [-5.25, 2.14, 13.78], [-5.59, 0.0, 14.62], [-4.03, 2.51, 14.62], [-4.9, -6.26, 15.47], [-3.82, 1.24, 15.47], [-1.69, -8.79, 16.15], [-7.03, 3.77, 16.15], [-5.92, -5.02, 17.0], [-6.82, 2.51, 17.0], [-3.12, -7.9, 17.84], [-5.59, 2.88, 17.84], [-4.36, 0.37, 18.52], [-4.35, -5.39, 18.52], [-4.03, 2.51, 19.37], [-5.59, 0.0, 19.37], [-5.8, 1.26, 20.22], [-2.92, -6.28, 20.22], [-5.68, -6.32, 20.93], [-3.01, 1.28, 20.91], [-6.84, 2.5, 21.76], [-2.78, 0.01, 21.75], [-7.14, -5.42, 22.58], [-1.55, 0.4, 22.59], [-3.53, -7.08, 23.3], [-5.31, 2.1, 23.3], [-5.6, -0.03, 24.12], [-4.07, 2.49, 24.15], [-5.04, -6.35, 25.08], [-3.79, 1.17, 24.87], [-4.33, -3.82, 6.52], [-1.92, -6.23, 6.51], [-5.93, -5.02, 7.53], [-1.9, -7.53, 7.31], [-5.63, -2.78, 8.21], [-0.63, -7.25, 8.21], [-7.48, -4.67, 9.02], [-6.84, -0.35, 9.02], [-7.15, -2.51, 9.82], [-0.0, 0.0, 9.86], [-0.87, -8.77, 10.7], [-5.38, -1.26, 10.7], [-8.17, -1.26, 11.4], [-6.13, -3.76, 11.4], [-1.9, -7.53, 12.25], [-5.92, -5.02, 12.25], [-1.56, -5.39, 13.1], [-4.7, -4.65, 13.1], [-5.93, -2.14, 13.78], [-8.38, -2.88, 13.78], [0.0, 0.0, 14.62], [-7.15, -2.51, 14.62], [-7.36, -1.24, 15.47], [-6.94, -3.77, 15.47], [-4.15, -3.77, 16.15], [-2.11, -6.26, 16.15], [-8.38, 0.0, 17.0], [-1.9, -7.53, 17.0], [-5.58, -2.88, 17.84], [-0.67, -7.16, 17.84], [-7.49, -4.65, 18.52], [-6.82, -0.37, 18.52], [-7.15, -2.51, 19.37], [-0.67, -10.04, 19.37], [-0.87, -8.76, 20.21], [-5.38, -1.27, 20.2], [-8.21, -1.25, 20.92], [-6.11, -3.79, 20.88], [-1.93, -7.51, 21.75], [-5.9, -5.04, 21.75], [-1.58, -5.4, 22.66], [-4.69, -4.64, 22.63], [-5.94, -2.05, 23.06], [-8.37, -2.93, 23.18], [-8.66, -4.99, 24.1], [-7.09, -2.54, 23.94], [-7.28, -1.34, 24.89], [-6.75, -3.76, 24.79], [-0.29, -1.76, 37.77], [-1.52, 0.74, 36.7], [-7.43, -4.26, 35.68], [-0.25, -1.7, 34.81], [-1.51, 0.75, 33.56], [-7.43, -4.26, 32.44], [-0.27, -1.75, 31.56], [-1.55, 0.77, 30.64], [-7.48, -4.26, 29.59], [-0.31, -1.78, 28.67], [-2.66, 0.26, 26.49], [-8.57, -4.57, 26.97], [-4.31, 0.75, 37.77], [-5.55, 3.25, 36.7], [-3.41, -6.77, 35.68], [-4.27, 0.8, 34.81], [-5.53, 3.26, 33.56], [-3.4, -6.77, 32.44], [-4.28, 0.78, 31.65], [-6.08, -6.68, 30.52], [-3.18, -6.74, 29.26], [-4.19, 1.15, 28.72], [-6.05, -6.47, 27.14], [-1.97, -7.0, 26.55], [-0.62, -6.78, 37.77], [-1.86, -4.28, 36.7], [-7.1, 0.76, 35.68], [-0.58, -6.72, 34.81], [-1.84, -4.26, 33.56], [-7.09, 0.76, 32.44], [-0.61, -6.73, 31.67], [-1.8, -4.17, 30.46], [-6.9, 0.84, 29.54], [-8.4, -1.42, 28.85], [-1.57, -4.1, 27.3], [-6.64, 0.98, 26.77], [-4.65, -4.27, 37.77], [-5.88, -1.77, 36.7], [-3.07, -1.75, 35.68], [-4.61, -4.21, 34.81], [-5.87, -1.76, 33.56], [-3.07, -1.75, 32.44], [-4.58, -4.27, 31.52], [-5.89, -1.8, 30.61], [-3.19, -1.67, 29.45], [-4.7, -4.3, 28.56], [-6.71, -2.38, 26.81], [-3.95, -2.25, 26.73]], "largest_force_eV_per_A": 0.075}, "notes_on_the_results": {"warnings": ["The joined cell has rearranged, moving an atom of Tm in TmAu by 1.5 Å, and another search could end elsewhere."]}, "run_times": ["structure search with the learned potential PET-MAD and D3 (192 atoms): 685 s on 16 vCPUs (AMD EPYC).", "r²SCAN+rVV10 potentials and edges of a bulk crystal in our DFT code (12 atoms): 5 s on 16 vCPUs (AMD EPYC).", "HSE06 band edges of a bulk crystal in our DFT code (12 atoms): 121 s on 16 vCPUs (Intel Xeon).", "r²SCAN+rVV10 relaxation of a slab in our DFT code, 7 runs (144 to 192 atoms): 482 to 4,992 s each on 16 vCPUs (Intel Xeon).", "r²SCAN+rVV10 single point of a slab in our DFT code, 2 runs (192 atoms): 783 to 899 s each on 60 vCPUs (Intel Xeon).", "r²SCAN+rVV10 single point of a slab in our DFT code (144 atoms): 564 s on 16 vCPUs (Intel Xeon).", "r²SCAN+rVV10 relaxation of a slab in our DFT code, 2 runs (48 atoms): 97 to 140 s each on 16 vCPUs (Intel Xeon).", "r²SCAN+rVV10 single point of a slab in our DFT code, 2 runs (48 atoms): 44 to 90 s each on 16 vCPUs (Intel Xeon)."]}